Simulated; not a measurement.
{"formula": "TaNb3Se6", "space_group": "P6_322", "property": "magnetic ground state among collinear orders", "method": {"name": "r²SCAN", "program": "dft", "known_error": "On insulators without a U in our tests, it told rightly whether a magnet has a net moment or is an antiferromagnet in 124 of 135, missed measured ordered moments by 0.4 μB on average, and gave an order to 9 of 22 that really have none. Its competing phases and elements may have used any of our builds. Put on one zero, their energies agreed within 0.13 meV per atom in nine of ten, but about one magnetic run in fifty ended in another state."}, "notes": ["The moments are spins alone, and a site's is that within a sphere whose radius is about 0.4 of its atom's shortest bond.", "A label such as Nb2 counts that element's sites, in the structure's order.", "The values with spin–orbit coupling rest on a further run, with no atom moved and the spins started along c. All the others leave it out.", "The magnetic orders were compared without spin–orbit coupling, which is strong on Ta, and can change which is lowest."], "caution": "Some of these results are doubtful; see the notes after them.", "structure": {"cell": {"a": 6.065, "c": 13.114}, "sites": [["Ta", "2c", "1/3", "2/3", 0.25], ["Nb", "2a", 0, 0, 0], ["Nb", "4f", "1/3", "2/3", -0.0004], ["Se", "12i", 0.0031, 0.3329, 0.8732]], "relaxed_in": "r²SCAN", "starting_structure": "a guess, made by putting other elements into another crystal's structure, and relaxing or resizing it with learned potentials"}, "values": {"magnetic_order": "antiferromagnetic", "kind_of_order_is_decided_in_this_method": true, "net_moment_μB_per_formula_unit": 0.0, "site_moments_μB": {"Ta": [0.97, -0.97], "Nb2": [0.08, -0.08]}, "with_spin_orbit": {"sizes_of_spin_moments_μB": {"Ta": 0.95}}, "without_it_on_the_same_k_points": {"sizes_of_spin_moments_μB": {"Ta": 0.97}}, "list_of_orders": [{"order": "the ground state's order (spins opposed in none of the Ta–Ta pairs at 6.06 Å and all at 7.43 Å)", "energy_meV_per_magnetic_atom": -20}, {"order": "spins opposed in 2/3 of the Ta–Ta pairs at 6.06 Å and 1/3 at 7.43 Å", "energy_meV_per_magnetic_atom": -14.8}, {"order": "spins opposed in none of the Ta–Ta pairs at 6.06 Å and half at 7.43 Å", "energy_meV_per_magnetic_atom": -11.1}, {"order": "spins opposed in 2/3 of the Ta–Ta pairs at 6.06 Å and half at 7.43 Å", "energy_meV_per_magnetic_atom": -9.6}, {"order": "parallel spins", "energy_meV_per_magnetic_atom": 0}]}, "ground_state": {"method": "r²SCAN", "program": "dft", "energy_above_hull_meV_per_atom": 42}, "notes_on_the_results": {"notes": ["By their coarse meshes of k-points, the list's energies can be several meV off.", "Spins are parallel out to 6.06 Å, and opposed in all of the Ta–Ta pairs at 7.43 Å and in all at 9.59 Å. The spins form alternating (001) layers, 6.6 Å apart.", "This is the lowest state found from seven collinear starts. The list's distances and energies, per Ta, are from rougher runs with fewer k-points, on the structure relaxed from parallel spins. With the full k-points, and relaxed only where that promised a gain, this state lies 21 meV per Ta below parallel spins. Relaxing this order promised next to no gain, so its structure is the one to which the parallel start relaxed. The list leaves out further states, from −3.8 up.", "Calculated moments can open a gap as narrow as this crystal's in one that is really a metal, as r²SCAN's do in TaSe₂, though a real gap may also be wider."]}}